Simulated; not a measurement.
{"material": "Fm-3m Co(110) on I-42m NiSi₃P₄(100)", "family": "metals on semiconductors and insulators", "design": {"substrate": "NiSi3P4", "film": "Co Fm-3m", "fit": 1}, "method": "One abrupt interface between two stoichiometric slabs in vacuum, at 0 K, with the film strained to the substrate. Indices are on the axes of each space group's standard setting. Each crystal was relaxed beforehand in r²SCAN+rVV10 in VASP. The learned potential PET-MAD ranked its faces and endings, and with D3 chose the arrangement, and but for magnetic metals and some other magnets set the film's thinning and inner displacements and each slab's far face, which DFT holds as they are. r²SCAN+rVV10 in our DFT code (PAW, 480 eV, dipole correction) relaxed up to 6 Å on each side of the interface, and the same atoms of each slab alone, for up to three pairs of endings. The values are those of the pair with the highest work of separation less the cost of its two cuts, which is the potential's less what the bare slabs gain in DFT. Band edges are those of the unstrained bulk crystals in HSE06, plus any spin–orbit shift from r²SCAN in VASP, lined up by the atoms' potentials in each slab's middle, and followed to the interface along any field there.", "check_against_measurements": {"summary": "The barriers were compared with published measurements on 249 pairs, whatever face was measured and with a pair's two barriers related by its measured gap, and were 0.45 eV off for electrons and 0.53 for holes (root mean square), with the largest misses on wide gaps. Their differences between two substrates under one metal beat predicting none, though for electrons only narrowly without the gaps of over 5 eV, but those between two metals on one substrate didn't: they were 0.44 eV off against 0.38, though 70% of those measured at 0.2 eV or more had the right sign. The works were compared with those of 62 pairs, mostly from liquid drops on ceramics or glass and then raised by 28% (the median by which the solid metals' calculated surface energies exceed their liquids' measured surface tensions), and were 0.76 J/m² too high on average, most of all on nitrides, SiC and diamond, and their differences were worse than predicting none (1.04 against 0.54 J/m²). The dipole is unchecked. Where two metals' barriers were calculated to differ by 0.65 eV or more, the measured difference was typically a third of that, so a ranking of metals is the calculation's, and may not hold in real contacts. The 25 electron barriers that were calculated at 0.6 eV or less, with 1.5 eV or more for holes, were 0.5 eV too low on average. About a fifth of the library was added after this comparison: most of its magnets, ordered alloys and semimetals, every crystal of over 24 atoms, and those with Pr, Nd or a noble gas. Eleven electron barriers with those metals, seven of them Cr's, were then 0.77 eV off, or 0.43 without Cr on BN, which was 2.2 eV too low. Three more were stopped unfinished.", "properties": {"electron barrier": {"bar": "missed, with an error in a change of substrate of 0.63 eV, against a bar of 0.40 and 1.31 for predicting no change", "least_change_taken_as_resolved": "0.65 eV"}, "hole barrier": {"bar": "missed, with an error in a change of substrate of 0.80 eV, against a bar of 0.40 and 1.71 for predicting no change", "least_change_taken_as_resolved": "0.8 eV"}}, "failed": {"a barrier's change between two metals on one substrate": "an error of 0.44 eV, against a bar of 0.40 and 0.38 for predicting no change", "work of separation": "an error in a change of 1.04 J/m², against a bar of 0.45 and 0.54 for predicting no change"}}, "warnings": ["Nothing tests how far the two crystals would react in time, or whether this interface could be grown. Other faces, endings or oxygen contents can give very different values."], "caution": "Some of these results are doubtful; see the notes after them.", "substrate": {"formula": "NiSi3P4", "space_group": "I-42m", "lattice_lengths_A": [5.155, 5.155, 10.338], "face": "(100)", "cells_in_the_ending": 1, "outer_planes_before_relaxing": "P₂, NiSi₃ at 1.3 Å, P₄ at 2.6 Å (the cut goes through a plane of P₄, and leaves it partly filled, with P₂)", "on_the_relaxed_bare_face": "each element's outermost atom lies at a depth of 0.0 Å for P, 1.2 Å for Si and 1.7 Å for Ni", "hse06_gap_eV": 0.91, "r2scan_rvv10_gap_without_spin_orbit_coupling_eV": 0.42, "spin_orbit_coupling_included": false, "bare_ionisation_energy_eV": 5.35, "bare_electron_affinity_eV": 4.44}, "film": {"formula": "Co", "space_group": "Fm-3m", "lattice_lengths_A": [3.502, 3.502, 3.502], "face": "(110)", "cells_in_the_ending": 1, "outer_planes_before_relaxing": "Co, Co at 1.2 Å, Co at 2.5 Å", "note": "The lattice lengths are the unstrained crystal's, and the bare levels the strained film's.", "bare_work_function_eV": 4.44}, "fit": "6 cells of Co(110) on 1 of NiSi₃P₄(100), with [1-10] along [010], in 53.3 Å² and 132 atoms; the film is strained by +4.1% and −1.6% in the plane and −1.4% along its normal", "values": {"electron_barrier_eV": 0.64, "hole_barrier_eV": 0.28, "work_of_separation_J_per_m2": 2.99, "shortest_distance_across_A": 2.22, "interface_dipole_eV": -0.63}, "standard_errors": {"work_of_separation_J_per_m2": 0.04, "electron_barrier_eV": 0.2, "hole_barrier_eV": 0.2, "interface_dipole_eV": 0.25, "shortest_distance_across_A": 0.04}, "definitions": {"electron_barrier_eV": "The substrate's conduction edge less the Fermi level.", "hole_barrier_eV": "The Fermi level less the substrate's valence edge.", "work_of_separation_J_per_m2": "The energy to part the interface into two relaxed slabs, with the film still strained.", "shortest_distance_across_A": "The shortest distance between an atom of the substrate and one of the film.", "interface_dipole_eV": "How far joining raises the film's levels against the substrate's, from where a common vacuum level puts them.", "standard_errors": "Rough allowances for tied endings, a field in a slab, charge in r²SCAN's bands or a semimetal's gap on the k-mesh. They aren't statistical, and leave out the method's own error."}, "search": ["the learned potential PET-MAD, with D3's dispersion, relaxed 32 placings of 2 pairs of endings, and has a work of separation of 3.92 J/m² for this one", "NiSi₃P₄ ends, before relaxing and in one cell of its face, in P₂, NiSi₃ at 1.3 Å, P₄ at 2.6 Å (the cut goes through a plane of P₄, and leaves it partly filled, with P₂)", "the potential has no spin, and was given Ni in place of Co", "in the search, ferromagnetic Co kept its bulk's structure throughout"], "other_endings": ["in the same DFT with NiSi₃P₄ ending in another arrangement of the same planes, which ranks 0.08 J/m² behind: electron barrier 0.61 eV, hole barrier 0.30 eV, dipole −0.92 eV and work of separation 3.07 J/m², with a bare ionisation energy of 5.66 eV for NiSi₃P₄ and Co–P nearest across (its joined cell's furthest atom, of Si, moved 1.09 Å; less sure, for charge in r²SCAN's own bands, states deep in a bare slab's gap and the start of a reaction or of mixing)", "another pair of endings ties with the first, in this ranking or in the potential's alone, so its values could have come first"], "bonding": "shortest distance across 2.22 Å (Co–Si, the film's atom first); contacts within 1.17 times their covalent radii and 0.7 Å of both atoms' shortest: Co–Si 13.1 per nm² at 2.22–2.50 Å, Co–P 20.6 per nm² at 2.22–2.46 Å, Co–Ni 9.4 per nm² at 2.40–2.76 Å", "structure": {"cell_A": [[5.155, 0.0, 0.0], [0.0, 10.338, 0.0], [0.0, 0.0, 48.0]], "symbols": "P P Ni Si Si Si P P P P Ni Si Si Si P P P P Ni Si Si Si P P P P Ni Si Si Si P P P P Ni Si Si Si P P P P Ni Si Si Si P P P P Ni Si Si Si P P P P Ni Si Si Si P P P P Ni Si Si Si P P Co Co Co Co Co Co Co Co Co Co Co Co Co Co Co Co Co Co Co Co Co Co Co Co Co Co Co Co Co Co Co Co Co Co Co Co Co Co Co Co Co Co Co Co Co Co Co Co Co Co Co Co Co Co Co Co Co Co Co Co", "substrate_atoms": 72, "positions_from_the_learned_potential_A": [[1.7, 4.58, 6.68], [3.3, 6.23, 6.75], [0.87, 9.7, 8.41], [5.1, 5.34, 8.01], [2.26, 7.88, 8.08], [2.79, 2.78, 7.74], [4.04, 9.04, 9.07], [1.3, 1.42, 8.97], [3.86, 3.98, 9.35], [1.31, 6.38, 9.5], [2.6, 5.13, 10.66], [2.55, 10.32, 10.26], [5.15, 2.53, 10.47], [0.03, 7.82, 10.58], [1.3, 3.88, 11.77], [3.84, 6.44, 11.79], [1.31, 9.17, 11.84], [3.87, 1.19, 11.79], [0.0, 0.0, 13.08], [0.0, 5.17, 13.08], [2.58, 7.75, 13.08], [2.58, 2.58, 13.08], [3.91, 9.11, 14.32], [1.25, 1.23, 14.32], [3.82, 3.94, 14.41], [1.33, 6.4, 14.41], [2.58, 5.17, 15.66], [2.58, 0.0, 15.66], [5.15, 2.58, 15.66], [0.0, 7.75, 15.66], [1.33, 3.94, 16.9], [3.82, 6.4, 16.9], [1.25, 9.11, 16.99], [3.91, 1.23, 16.99], [0.0, 0.0, 18.23], [5.15, 5.17, 18.23], [2.58, 7.75, 18.23], [2.58, 2.58, 18.23], [3.91, 9.11, 19.48], [1.25, 1.23, 19.48], [3.82, 3.94, 19.57], [1.33, 6.4, 19.57], [2.58, 5.17, 20.81], [2.58, 0.0, 20.81], [0.0, 2.58, 20.81], [0.0, 7.75, 20.81], [1.33, 3.94, 22.06], [3.82, 6.4, 22.06], [1.25, 9.11, 22.14], [3.91, 1.23, 22.14], [0.0, 0.0, 23.39], [0.0, 5.17, 23.39], [2.58, 7.75, 23.39], [2.58, 2.58, 23.39], [3.83, 9.17, 24.62], [1.22, 1.27, 24.62], [3.85, 3.87, 24.74], [1.35, 6.42, 24.7], [2.58, 5.15, 25.9], [2.51, 0.08, 26.02], [5.11, 2.47, 26.08], [0.05, 7.87, 25.86], [1.34, 3.9, 27.15], [3.81, 6.54, 26.98], [1.12, 9.22, 27.37], [3.79, 1.2, 27.47], [4.62, 9.94, 28.77], [0.12, 5.46, 28.27], [3.1, 8.33, 28.2], [1.7, 3.06, 29.28], [4.22, 3.2, 29.45], [1.73, 6.67, 29.46], [4.29, 3.18, 41.32], [3.0, 4.9, 40.1], [4.29, 3.18, 38.87], [3.0, 4.9, 37.65], [4.29, 3.18, 36.43], [3.0, 4.9, 35.21], [4.29, 3.18, 33.99], [3.0, 4.9, 32.77], [4.29, 3.18, 31.55], [3.0, 4.9, 30.32], [4.29, 10.07, 41.32], [3.0, 1.45, 40.1], [4.29, 10.07, 38.87], [3.0, 1.45, 37.65], [4.29, 10.07, 36.43], [3.0, 1.45, 35.21], [4.29, 10.07, 33.99], [3.0, 1.45, 32.77], [4.29, 10.07, 31.55], [3.0, 1.45, 30.32], [4.29, 6.62, 41.32], [3.0, 8.35, 40.1], [4.29, 6.62, 38.87], [3.0, 8.35, 37.65], [4.29, 6.62, 36.43], [3.0, 8.35, 35.21], [4.29, 6.62, 33.99], [3.0, 8.35, 32.77], [4.29, 6.62, 31.55], [3.0, 8.35, 30.32], [1.71, 3.18, 41.32], [0.42, 4.9, 40.1], [1.71, 3.18, 38.87], [0.42, 4.9, 37.65], [1.71, 3.18, 36.43], [0.42, 4.9, 35.21], [1.71, 3.18, 33.99], [0.42, 4.9, 32.77], [1.71, 3.18, 31.55], [0.42, 4.9, 30.32], [1.71, 10.07, 41.32], [0.42, 1.45, 40.1], [1.71, 10.07, 38.87], [0.42, 1.45, 37.65], [1.71, 10.07, 36.43], [0.42, 1.45, 35.21], [1.71, 10.07, 33.99], [0.42, 1.45, 32.77], [1.71, 10.07, 31.55], [0.42, 1.45, 30.32], [1.71, 6.62, 41.32], [0.42, 8.35, 40.1], [1.71, 6.62, 38.87], [0.42, 8.35, 37.65], [1.71, 6.62, 36.43], [0.42, 8.35, 35.21], [1.71, 6.62, 33.99], [0.42, 8.35, 32.77], [1.71, 6.62, 31.55], [0.42, 8.35, 30.32]], "relaxed_positions_A": [[1.7, 4.58, 6.68], [3.3, 6.23, 6.75], [0.87, 9.7, 8.41], [5.1, 5.34, 8.01], [2.26, 7.88, 8.08], [2.79, 2.78, 7.74], [4.04, 9.04, 9.07], [1.3, 1.42, 8.97], [3.86, 3.98, 9.35], [1.31, 6.38, 9.5], [2.6, 5.13, 10.66], [2.55, 10.32, 10.26], [5.15, 2.53, 10.47], [0.03, 7.82, 10.58], [1.3, 3.88, 11.77], [3.84, 6.44, 11.79], [1.31, 9.17, 11.84], [3.87, 1.19, 11.79], [0.0, 0.0, 13.08], [0.0, 5.17, 13.08], [2.58, 7.75, 13.08], [2.58, 2.58, 13.08], [3.91, 9.11, 14.32], [1.25, 1.23, 14.32], [3.82, 3.94, 14.41], [1.33, 6.4, 14.41], [2.58, 5.17, 15.66], [2.58, 0.0, 15.66], [5.15, 2.58, 15.66], [0.0, 7.75, 15.66], [1.33, 3.94, 16.9], [3.82, 6.4, 16.9], [1.25, 9.11, 16.99], [3.91, 1.23, 16.99], [0.0, 0.0, 18.23], [5.15, 5.17, 18.23], [2.58, 7.75, 18.23], [2.58, 2.58, 18.23], [3.91, 9.11, 19.48], [1.25, 1.23, 19.48], [3.82, 3.94, 19.57], [1.33, 6.4, 19.57], [2.58, 5.17, 20.81], [2.58, 0.0, 20.81], [0.0, 2.58, 20.81], [0.0, 7.75, 20.81], [1.33, 3.94, 22.06], [3.82, 6.4, 22.06], [1.25, 9.11, 22.14], [3.91, 1.23, 22.14], [0.0, 0.0, 23.39], [0.0, 5.17, 23.39], [2.58, 7.75, 23.39], [2.58, 2.58, 23.39], [3.84, 9.16, 24.63], [1.21, 1.25, 24.65], [3.85, 3.87, 24.73], [1.34, 6.41, 24.68], [2.58, 5.16, 25.87], [2.49, 0.05, 26.02], [5.11, 2.5, 26.1], [0.03, 7.81, 25.87], [1.32, 3.98, 27.12], [3.81, 6.47, 27.01], [1.13, 9.14, 27.36], [3.8, 1.11, 27.5], [4.64, 9.82, 28.76], [0.07, 5.39, 28.35], [3.06, 8.22, 28.24], [1.84, 3.17, 29.2], [4.21, 3.33, 29.46], [1.73, 6.62, 29.49], [4.3, 3.19, 41.43], [3.01, 4.91, 40.21], [4.3, 3.19, 38.98], [3.01, 4.91, 37.76], [4.3, 3.19, 36.54], [3.01, 4.92, 35.28], [4.29, 3.16, 34.09], [3.02, 4.9, 32.81], [4.28, 3.14, 31.7], [3.0, 4.96, 30.36], [4.3, 10.08, 41.43], [3.01, 1.47, 40.21], [4.3, 10.08, 38.98], [3.01, 1.47, 37.76], [4.3, 10.08, 36.54], [3.01, 1.45, 35.29], [4.32, 10.09, 34.06], [3.03, 1.41, 32.8], [4.33, 10.17, 31.44], [3.07, 1.23, 29.8], [4.3, 6.64, 41.43], [3.01, 8.36, 40.21], [4.3, 6.64, 38.98], [3.01, 8.36, 37.76], [4.3, 6.64, 36.54], [3.01, 8.37, 35.29], [4.3, 6.66, 34.03], [3.02, 8.43, 32.83], [4.34, 6.64, 31.59], [3.09, 8.43, 30.44], [1.72, 3.19, 41.43], [0.43, 4.91, 40.21], [1.72, 3.19, 38.98], [0.43, 4.91, 37.76], [1.72, 3.19, 36.54], [0.43, 4.91, 35.29], [1.73, 3.16, 34.05], [0.45, 4.88, 32.87], [1.81, 3.11, 31.64], [0.45, 4.8, 30.47], [1.72, 10.08, 41.43], [0.43, 1.47, 40.21], [1.72, 10.08, 38.98], [0.43, 1.47, 37.76], [1.72, 10.08, 36.54], [0.44, 1.46, 35.29], [1.72, 10.08, 34.05], [0.43, 1.45, 32.82], [1.72, 10.18, 31.45], [0.46, 1.6, 30.25], [1.72, 6.64, 41.43], [0.43, 8.36, 40.21], [1.72, 6.64, 38.98], [0.43, 8.36, 37.76], [1.72, 6.64, 36.54], [0.43, 8.37, 35.28], [1.71, 6.67, 34.07], [0.44, 8.43, 32.78], [1.74, 6.66, 31.71], [0.51, 8.37, 30.37]], "largest_force_eV_per_A": 0.051}, "notes_on_the_results": {"known_limit": "Against measurements of liquid metals on crystals with a gap, this method's works of separation did worse than predicting no change. They are those of ideal, clean faces, and can be many times the measured ones, above all on diamond, SiC and nitrides. Our DFT code often warns that a k-mesh, which is shifted off Γ, lacks the crystal's symmetry. For 107 bulk crystals with that warning, the HSE06 gaps were within 0.1 eV of VASP's. Its effect on the slabs is untested. ", "warnings": ["Alone, the slab of NiSi₃P₄ has states deep in its gap, as a face that isn't fully reconstructed does. Its bare levels, the dipole and the work may therefore be far from a real surface's, and so may the line-up where the crystals hardly bond.", "The Fermi level has reached r²SCAN's own valence band, whose carriers hold it back, so the barriers are less sure. The edges are read just behind the relaxed atoms.", "Alone, the slab of NiSi₃P₄ has rearranged, moving an atom of Si by 1.3 Å. Its bare levels are that slab's, and the work is measured against it."]}, "run_times": ["structure search with the learned potential PET-MAD and D3 (132 atoms): 352 s on 16 vCPUs (AMD EPYC).", "r²SCAN+rVV10 potentials and edges of a bulk crystal in our DFT code (8 atoms): 7 s on 16 vCPUs (Intel Xeon).", "HSE06 band edges of a bulk crystal in our DFT code (8 atoms): 8 s on 16 vCPUs (AMD EPYC).", "r²SCAN+rVV10 relaxation of a slab in our DFT code, 7 runs (60 to 132 atoms): 116 to 4,764 s each on 16 vCPUs (Intel Xeon).", "r²SCAN+rVV10 single point of a slab in our DFT code, 2 runs (132 atoms): 1,091 to 1,361 s each on 60 vCPUs (Intel Xeon).", "r²SCAN+rVV10 single point of a slab in our DFT code, 3 runs (60 to 72 atoms): 71 to 123 s each on 16 vCPUs (Intel Xeon)."]}